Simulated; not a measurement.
{"formula": "RbAtBr2", "space_group": "R-3m", "property": "band gap", "method": {"name": "HSE06, without phonons or spin–orbit coupling, but for the values that name the coupling", "program": "dft", "known_error": "We have no test against measurement on compounds of Po or At, and in our tests on 56 of Tl, Pb or Bi, HSE06 without spin–orbit coupling missed the measured gap by 0.5 eV on average, and was usually too wide."}, "notes": ["The change that spin–orbit coupling makes to the gap is from HSE06 made self-consistent with it.", "In our tests on 16 gaps under 4 eV, HSE06 with the coupling was 0.2 eV narrower than measured on average, and it can be 1 eV narrower in an ionic crystal.", "Coordinates of k are in the reciprocal axes of the conventional cell.", "The remaining notes are on the crystal's structure and ground state.", "Nearly all the compounds of At from which the hull is built are copies of like elements' compounds, so a missing competing phase is likelier than usual.", "Spin–orbit coupling, left out unless a result names it, is strong in At. In our r²SCAN tests it raised four astatides' formation energies by 0.2 eV per At atom, lowered KAtF₄'s by as much, and narrowed the astatides' gaps by up to 0.9 eV."], "values": {"band_gap_eV": 2.73, "gap_type": "indirect", "valence_top_at": "Γ", "conduction_bottom_at": "zone-boundary point k = (0, 0, 1.5)", "least_direct_gap_eV": 2.91, "least_direct_gap_at": "zone-boundary point k = (0, 0, 1.5)", "band_gap_with_spin_orbit_eV": 2.3, "least_direct_gap_with_spin_orbit_eV": 2.46}, "structure": {"cell": {"a": 5.377, "c": 25.15}, "sites": [["Rb", "3a", 0, 0, 0], ["At", "3b", 0, 0, 0.5], ["Br", "6c", 0, 0, 0.3891]], "relaxed_in": "r²SCAN+rVV10", "starting_structure": "a guess, made by putting other elements into another crystal's structure, with its cell estimated from like compounds, by learned potentials and a fit to DFT's volumes"}, "ground_state": {"method": "r²SCAN+rVV10", "program": "dft", "energy_above_hull_meV_per_atom": 63, "band_gap_eV": 2.02, "band_gap_with_spin_orbit_eV": 1.59, "magnetic_order": "none"}, "run_times": {"this_property": ["HSE06 single point with band energies, 2 runs (4 atoms): 9 s (25 k-points, bands at 1 k-point) and 15 s (49 k-points, bands at 3 k-points) on 16 vCPUs (Intel Xeon).", "HSE06+SOC single point with band energies (4 atoms, 25 k-points, bands at 1 k-point): 36 s on 16 vCPUs (AMD EPYC).", "Together these used 16 vCPU-minutes."]}}